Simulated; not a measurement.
{"material": "I-42m V₃S(110) on P2₁2₁2₁ BeO₂H₂(001)", "family": "metals on semiconductors and insulators", "design": {"substrate": "BeO2H2", "film": "V3S", "fit": 1}, "method": "One abrupt interface between two stoichiometric slabs in vacuum, at 0 K, with the film strained to the substrate. Indices are on the axes of each space group's standard setting. Each crystal was relaxed beforehand in r²SCAN+rVV10 in VASP. The learned potential PET-MAD ranked its faces and endings, and with D3 chose the arrangement, and but for magnetic metals and some other magnets set the film's thinning and inner displacements and each slab's far face, which DFT holds as they are. r²SCAN+rVV10 in our DFT code (PAW, 480 eV, dipole correction) relaxed up to 6 Å on each side of the interface, and the same atoms of each slab alone, for up to three pairs of endings. The values are those of the pair with the highest work of separation less the cost of its two cuts, which is the potential's less what the bare slabs gain in DFT. Band edges are those of the unstrained bulk crystals in HSE06, plus any spin–orbit shift from r²SCAN in VASP, lined up by the atoms' potentials in each slab's middle, and followed to the interface along any field there.", "check_against_measurements": {"summary": "The barriers were compared with published measurements on 249 pairs, whatever face was measured and with a pair's two barriers related by its measured gap, and were 0.45 eV off for electrons and 0.53 for holes (root mean square), with the largest misses on wide gaps. Their differences between two substrates under one metal beat predicting none, though for electrons only narrowly without the gaps of over 5 eV, but those between two metals on one substrate didn't: they were 0.44 eV off against 0.38, though 70% of those measured at 0.2 eV or more had the right sign. The works were compared with those of 62 pairs, mostly from liquid drops on ceramics or glass and then raised by 28% (the median by which the solid metals' calculated surface energies exceed their liquids' measured surface tensions), and were 0.76 J/m² too high on average, most of all on nitrides, SiC and diamond, and their differences were worse than predicting none (1.04 against 0.54 J/m²). The dipole is unchecked. Where two metals' barriers were calculated to differ by 0.65 eV or more, the measured difference was typically a third of that, so a ranking of metals is the calculation's, and may not hold in real contacts. The 25 electron barriers that were calculated at 0.6 eV or less, with 1.5 eV or more for holes, were 0.5 eV too low on average. About a fifth of the library was added after this comparison: most of its magnets, ordered alloys and semimetals, every crystal of over 24 atoms, and those with Pr, Nd or a noble gas. Eleven electron barriers with those metals, seven of them Cr's, were then 0.77 eV off, or 0.43 without Cr on BN, which was 2.2 eV too low. Three more were stopped unfinished.", "properties": {"electron barrier": {"bar": "missed, with an error in a change of substrate of 0.63 eV, against a bar of 0.40 and 1.31 for predicting no change", "least_change_taken_as_resolved": "0.65 eV"}, "hole barrier": {"bar": "missed, with an error in a change of substrate of 0.80 eV, against a bar of 0.40 and 1.71 for predicting no change", "least_change_taken_as_resolved": "0.8 eV"}}, "failed": {"a barrier's change between two metals on one substrate": "an error of 0.44 eV, against a bar of 0.40 and 0.38 for predicting no change", "work of separation": "an error in a change of 1.04 J/m², against a bar of 0.45 and 0.54 for predicting no change"}}, "known_limit": "Against measurements of liquid metals on crystals with a gap, this method's works of separation did worse than predicting no change. They are those of ideal, clean faces, and can be many times the measured ones, above all on diamond, SiC and nitrides.", "warnings": ["Nothing tests how far the two crystals would react in time, or whether this interface could be grown. Other faces, endings or oxygen contents can give very different values."], "substrate": {"formula": "BeO2H2", "space_group": "P2_12_12_1", "lattice_lengths_A": [4.432, 4.564, 6.957], "face": "(001)", "cells_in_the_ending": 1, "outer_planes_before_relaxing": "OH, Be at 0.5 Å, OH at 1.2 Å, OH at 1.6 Å", "on_the_relaxed_bare_face": "each element's outermost atom lies at a depth of 0.0 Å for H, 0.3 Å for O and 1.1 Å for Be", "hse06_gap_eV": 7.6, "r2scan_rvv10_gap_without_spin_orbit_coupling_eV": 6.24, "spin_orbit_coupling_included": false, "bare_ionisation_energy_eV": 8.68, "bare_electron_affinity_eV": 1.08}, "film": {"formula": "V3S", "space_group": "I-42m", "lattice_lengths_A": [9.382, 9.382, 4.521], "face": "(110)", "cells_in_the_ending": 1, "outer_planes_before_relaxing": "V₃, S₂ at 0.7 Å, V at 1.4 Å, V₄ at 2.7 Å", "on_the_relaxed_bare_face": "each element's outermost atom lies at a depth of 0.0 Å for V and 0.1 Å for S", "note": "The lattice lengths are the unstrained crystal's, and the bare levels the strained film's.", "bare_work_function_eV": 3.56}, "fit": "2 cells of V₃S(110) on 3 of BeO₂H₂(001), with [001] along [010], in 60.7 Å² and 214 atoms; the film is strained by +1.0% and +0.2% in the plane and −0.4% along its normal", "values": {"electron_barrier_eV": 1.56, "hole_barrier_eV": 6.04, "work_of_separation_J_per_m2": 0.74, "shortest_distance_across_A": 2.17, "interface_dipole_eV": 0.92}, "standard_errors": {}, "definitions": {"electron_barrier_eV": "The substrate's conduction edge less the Fermi level.", "hole_barrier_eV": "The Fermi level less the substrate's valence edge.", "work_of_separation_J_per_m2": "The energy to part the interface into two relaxed slabs, with the film still strained.", "shortest_distance_across_A": "The shortest distance between an atom of the substrate and one of the film.", "interface_dipole_eV": "How far joining raises the film's levels against the substrate's, from where a common vacuum level puts them."}, "search": ["the learned potential PET-MAD, with D3's dispersion, relaxed 64 placings of 2 pairs of endings, and has a work of separation of 1.03 J/m² for this one", "BeO₂H₂ ends, before relaxing and in one cell of its face, in OH, Be at 0.5 Å, OH at 1.2 Å, OH at 1.6 Å", "V₃S ends, before relaxing and in one cell of its face, in V₃, S₂ at 0.7 Å, V at 1.4 Å, V₄ at 2.7 Å"], "other_endings": ["in the same DFT with BeO₂H₂ ending in H, O at 0.4 Å, Be at 1.1 Å, OH at 1.6 Å (the cut goes through a plane of O₂H, and leaves it partly filled, with O), which ranks 0.07 J/m² behind: electron barrier 1.90 eV, hole barrier 5.70 eV, dipole +0.89 eV and work of separation 0.73 J/m², with a bare ionisation energy of 8.37 eV for BeO₂H₂ and V–O nearest across (its joined cell's furthest atom, of H, moved 0.90 Å)"], "bonding": "shortest distance across 2.17 Å (V–O, the film's atom first); contacts within 1.17 times their covalent radii and 0.7 Å of both atoms' shortest: V–O 6.6 per nm² at 2.17–2.20 Å, V–Be 1.6 per nm² at 2.86 Å", "structure": {"cell_A": [[0.0, 4.564, 0.0], [-13.296, 0.0, 0.0], [0.0, 0.0, 43.2]], "symbols": "O H Be H O O H Be H O O H Be H O O H Be H O O H Be H O O H Be H O O H Be H O O H Be H O O H Be H O O H Be H O O H Be H O O H Be H O O H Be H O O H Be H O O H Be H O O H Be H O O H Be H O O H Be H O O H Be H O O H Be H O O H Be H O O H Be H O O H Be H O O H Be H O O H Be H O O H Be H O O H Be H O O H Be H O O H Be H O O H Be H O V V V S S V V V V V V S S V V V V V V S S V V V V V V S S V V V V V V S S V V V V V V S S V V V V V V S S V V V V V V S S V V V", "substrate_atoms": 150, "positions_from_the_learned_potential_A": [[-4.99, 1.79, 6.84], [-5.21, 2.68, 6.56], [-6.09, 1.13, 7.64], [-8.13, 1.94, 7.68], [-5.89, 4.24, 8.12], [-7.3, 1.91, 8.25], [-4.96, 4.07, 8.32], [-6.79, 3.24, 9.03], [-7.88, 0.48, 9.42], [-8.04, 4.1, 9.58], [-5.83, 2.74, 10.25], [-5.63, 1.8, 10.4], [-4.59, 3.65, 10.8], [-7.23, 2.61, 11.41], [-5.17, 0.41, 11.52], [-8.12, 2.69, 11.81], [-6.06, 0.33, 11.91], [-8.71, 1.37, 12.52], [-7.67, 4.07, 12.91], [-7.47, 0.45, 13.06], [-5.25, 1.83, 13.74], [-5.46, 2.77, 13.89], [-6.49, 0.92, 14.28], [-8.28, 1.95, 14.89], [-5.91, 4.15, 14.99], [-7.39, 1.87, 15.29], [-5.02, 4.23, 15.39], [-6.81, 3.2, 16.0], [-7.84, 0.49, 16.39], [-8.04, 4.11, 16.54], [-5.83, 2.74, 17.22], [-5.62, 1.79, 17.37], [-4.59, 3.65, 17.76], [-7.23, 2.61, 18.37], [-5.17, 0.41, 18.47], [-8.12, 2.69, 18.76], [-6.06, 0.33, 18.87], [-8.71, 1.36, 19.45], [-7.66, 4.1, 19.87], [-7.49, 0.47, 20.05], [-5.25, 1.84, 20.7], [-5.44, 2.79, 20.78], [-6.5, 0.98, 21.22], [-8.36, 1.98, 21.81], [-5.96, 4.19, 21.96], [-7.45, 1.99, 22.23], [-5.13, 4.29, 22.5], [-7.02, 3.39, 22.8], [-7.8, 0.68, 23.31], [-7.75, 4.37, 23.78], [-0.56, 1.79, 6.84], [-0.78, 2.68, 6.56], [-1.66, 1.13, 7.64], [-3.7, 1.94, 7.68], [-1.46, 4.24, 8.12], [-2.86, 1.91, 8.25], [-0.53, 4.07, 8.32], [-2.36, 3.24, 9.03], [-3.45, 0.48, 9.42], [-3.61, 4.1, 9.58], [-1.4, 2.74, 10.25], [-1.2, 1.8, 10.4], [-0.16, 3.65, 10.8], [-2.8, 2.61, 11.41], [-0.74, 0.41, 11.52], [-3.69, 2.69, 11.81], [-1.63, 0.33, 11.91], [-4.27, 1.37, 12.52], [-3.24, 4.07, 12.91], [-3.04, 0.45, 13.06], [-0.82, 1.83, 13.74], [-1.02, 2.77, 13.89], [-2.06, 0.92, 14.28], [-3.85, 1.95, 14.89], [-1.48, 4.15, 14.99], [-2.96, 1.87, 15.29], [-0.58, 4.23, 15.39], [-2.37, 3.2, 16.0], [-3.41, 0.49, 16.39], [-3.61, 4.11, 16.54], [-1.4, 2.74, 17.22], [-1.19, 1.79, 17.37], [-0.16, 3.65, 17.76], [-2.8, 2.61, 18.37], [-0.74, 0.41, 18.47], [-3.69, 2.69, 18.76], [-1.63, 0.33, 18.87], [-4.28, 1.36, 19.44], [-3.24, 4.09, 19.84], [-3.06, 0.46, 20.03], [-0.83, 1.8, 20.71], [-1.02, 2.74, 20.82], [-2.09, 0.94, 21.23], [-3.94, 1.89, 21.8], [-1.61, 4.16, 21.99], [-3.04, 1.92, 22.2], [-0.77, 4.2, 22.53], [-2.72, 3.35, 22.72], [-3.53, 0.57, 23.27], [-3.82, 4.21, 23.39], [-9.43, 1.79, 6.84], [-9.64, 2.68, 6.56], [-10.53, 1.13, 7.64], [-12.56, 1.94, 7.68], [-10.32, 4.24, 8.12], [-11.73, 1.91, 8.25], [-9.39, 4.07, 8.32], [-11.23, 3.24, 9.03], [-12.31, 0.48, 9.42], [-12.47, 4.1, 9.58], [-10.26, 2.74, 10.25], [-10.06, 1.8, 10.4], [-9.02, 3.65, 10.8], [-11.66, 2.61, 11.41], [-9.6, 0.41, 11.52], [-12.56, 2.69, 11.81], [-10.5, 0.33, 11.91], [-13.14, 1.37, 12.52], [-12.1, 4.07, 12.91], [-11.9, 0.45, 13.06], [-9.68, 1.83, 13.74], [-9.89, 2.77, 13.89], [-10.92, 0.92, 14.28], [-12.71, 1.95, 14.89], [-10.34, 4.15, 14.99], [-11.82, 1.87, 15.29], [-9.45, 4.23, 15.39], [-11.24, 3.2, 16.0], [-12.27, 0.49, 16.39], [-12.48, 4.11, 16.54], [-10.26, 2.74, 17.22], [-10.06, 1.79, 17.37], [-9.02, 3.65, 17.76], [-11.66, 2.61, 18.37], [-9.6, 0.41, 18.47], [-12.56, 2.69, 18.76], [-10.5, 0.33, 18.87], [-13.13, 1.35, 19.46], [-12.09, 4.07, 19.86], [-11.88, 0.44, 20.05], [-9.65, 1.82, 20.74], [-9.88, 2.76, 20.76], [-10.95, 0.97, 21.25], [-12.79, 1.87, 21.82], [-10.43, 4.27, 22.2], [-11.85, 2.02, 22.07], [-9.88, 0.04, 22.92], [-11.59, 3.35, 22.78], [-12.68, 0.34, 23.78], [-12.83, 4.0, 23.43], [-6.43, 2.89, 36.64], [-2.21, 4.21, 36.35], [-4.0, 1.94, 36.35], [-1.66, 1.96, 36.51], [-4.55, 4.24, 36.52], [-6.43, 0.8, 35.56], [-1.02, 0.75, 34.33], [-5.18, 3.02, 34.33], [-2.37, 2.97, 34.31], [-3.83, 0.68, 34.32], [-13.07, 3.13, 33.1], [-4.52, 4.18, 32.38], [-1.68, 1.92, 32.38], [-4.06, 1.88, 31.98], [-2.13, 4.19, 31.98], [-13.08, 0.78, 31.7], [-6.43, 0.79, 30.38], [-2.15, 1.9, 30.06], [-4.06, 4.17, 30.07], [-1.69, 4.19, 29.67], [-4.52, 1.9, 29.67], [-6.42, 3.12, 28.95], [-1.01, 3.02, 27.73], [-5.19, 0.74, 27.73], [-2.42, 0.68, 27.74], [-3.82, 2.97, 27.74], [-13.06, 0.83, 26.52], [-4.55, 1.93, 25.67], [-1.66, 4.23, 25.7], [-4.03, 4.2, 25.52], [-2.17, 1.93, 25.7], [-13.03, 2.99, 25.29], [-13.07, 0.6, 36.64], [-8.85, 1.93, 36.35], [-10.65, 4.22, 36.35], [-8.31, 4.24, 36.51], [-11.2, 1.96, 36.52], [-13.08, 3.09, 35.56], [-7.67, 3.03, 34.33], [-11.83, 0.74, 34.33], [-9.02, 0.69, 34.31], [-10.48, 2.96, 34.32], [-6.42, 0.85, 33.1], [-11.17, 1.9, 32.38], [-8.32, 4.2, 32.38], [-10.71, 4.17, 31.98], [-8.78, 1.91, 31.98], [-6.43, 3.07, 31.7], [-13.08, 3.07, 30.38], [-8.79, 4.18, 30.08], [-10.71, 1.9, 30.08], [-8.34, 1.91, 29.67], [-11.18, 4.2, 29.69], [-13.08, 0.84, 28.95], [-7.67, 0.74, 27.74], [-11.84, 3.03, 27.76], [-9.03, 3.0, 27.77], [-10.45, 0.73, 27.8], [-6.39, 3.11, 26.53], [-11.14, 4.25, 25.79], [-8.3, 2.0, 25.73], [-10.65, 1.96, 25.67], [-8.84, 4.26, 25.64], [-6.45, 0.59, 25.34]], "relaxed_positions_A": [[-4.99, 1.79, 6.84], [-5.21, 2.68, 6.56], [-6.09, 1.13, 7.64], [-8.13, 1.94, 7.68], [-5.89, 4.24, 8.12], [-7.3, 1.91, 8.25], [-4.96, 4.07, 8.32], [-6.79, 3.24, 9.03], [-7.88, 0.48, 9.42], [-8.04, 4.1, 9.58], [-5.83, 2.74, 10.25], [-5.63, 1.8, 10.4], [-4.59, 3.65, 10.8], [-7.23, 2.61, 11.41], [-5.17, 0.41, 11.52], [-8.12, 2.69, 11.81], [-6.06, 0.33, 11.91], [-8.71, 1.37, 12.52], [-7.67, 4.07, 12.91], [-7.47, 0.45, 13.06], [-5.25, 1.83, 13.74], [-5.46, 2.77, 13.89], [-6.49, 0.92, 14.28], [-8.28, 1.95, 14.89], [-5.91, 4.15, 14.99], [-7.39, 1.87, 15.29], [-5.02, 4.23, 15.39], [-6.81, 3.2, 16.0], [-7.84, 0.49, 16.39], [-8.04, 4.11, 16.54], [-5.83, 2.74, 17.22], [-5.62, 1.79, 17.37], [-4.59, 3.65, 17.76], [-7.23, 2.61, 18.37], [-5.17, 0.41, 18.47], [-8.12, 2.69, 18.76], [-6.06, 0.33, 18.87], [-8.71, 1.37, 19.48], [-7.66, 4.1, 19.91], [-7.47, 0.49, 20.06], [-5.25, 1.86, 20.69], [-5.42, 2.81, 20.83], [-6.48, 0.98, 21.24], [-8.3, 1.99, 21.89], [-5.92, 4.19, 21.96], [-7.38, 2.0, 22.26], [-5.06, 4.25, 22.48], [-6.95, 3.4, 22.84], [-7.79, 0.67, 23.34], [-7.76, 4.35, 23.76], [-0.56, 1.79, 6.84], [-0.78, 2.68, 6.56], [-1.66, 1.13, 7.64], [-3.7, 1.94, 7.68], [-1.46, 4.24, 8.12], [-2.86, 1.91, 8.25], [-0.53, 4.07, 8.32], [-2.36, 3.24, 9.03], [-3.45, 0.48, 9.42], [-3.61, 4.1, 9.58], [-1.4, 2.74, 10.25], [-1.2, 1.8, 10.4], [-0.16, 3.65, 10.8], [-2.8, 2.61, 11.41], [-0.74, 0.41, 11.52], [-3.69, 2.69, 11.81], [-1.63, 0.33, 11.91], [-4.27, 1.37, 12.52], [-3.24, 4.07, 12.91], [-3.04, 0.45, 13.06], [-0.82, 1.83, 13.74], [-1.02, 2.77, 13.89], [-2.06, 0.92, 14.28], [-3.85, 1.95, 14.89], [-1.48, 4.15, 14.99], [-2.96, 1.87, 15.29], [-0.58, 4.23, 15.39], [-2.37, 3.2, 16.0], [-3.41, 0.49, 16.39], [-3.61, 4.11, 16.54], [-1.4, 2.74, 17.22], [-1.19, 1.79, 17.37], [-0.16, 3.65, 17.76], [-2.8, 2.61, 18.37], [-0.74, 0.41, 18.47], [-3.69, 2.69, 18.76], [-1.63, 0.33, 18.87], [-4.27, 1.37, 19.46], [-3.25, 4.08, 19.85], [-3.06, 0.45, 20.01], [-0.85, 1.8, 20.67], [-1.0, 2.74, 20.86], [-2.06, 0.9, 21.22], [-3.89, 1.87, 21.83], [-1.55, 4.12, 21.93], [-2.98, 1.88, 22.2], [-0.7, 4.18, 22.49], [-2.63, 3.31, 22.71], [-3.49, 0.51, 23.24], [-3.76, 4.15, 23.33], [-9.43, 1.79, 6.84], [-9.64, 2.68, 6.56], [-10.53, 1.13, 7.64], [-12.56, 1.94, 7.68], [-10.32, 4.24, 8.12], [-11.73, 1.91, 8.25], [-9.39, 4.07, 8.32], [-11.23, 3.24, 9.03], [-12.31, 0.48, 9.42], [-12.47, 4.1, 9.58], [-10.26, 2.74, 10.25], [-10.06, 1.8, 10.4], [-9.02, 3.65, 10.8], [-11.66, 2.61, 11.41], [-9.6, 0.41, 11.52], [-12.56, 2.69, 11.81], [-10.5, 0.33, 11.91], [-13.14, 1.37, 12.52], [-12.1, 4.07, 12.91], [-11.9, 0.45, 13.06], [-9.68, 1.83, 13.74], [-9.89, 2.77, 13.89], [-10.92, 0.92, 14.28], [-12.71, 1.95, 14.89], [-10.34, 4.15, 14.99], [-11.82, 1.87, 15.29], [-9.45, 4.23, 15.39], [-11.24, 3.2, 16.0], [-12.27, 0.49, 16.39], [-12.48, 4.11, 16.54], [-10.26, 2.74, 17.22], [-10.06, 1.79, 17.37], [-9.02, 3.65, 17.76], [-11.66, 2.61, 18.37], [-9.6, 0.41, 18.47], [-12.56, 2.69, 18.76], [-10.5, 0.33, 18.87], [-13.13, 1.36, 19.48], [-12.08, 4.07, 19.92], [-11.87, 0.45, 20.04], [-9.65, 1.82, 20.75], [-9.86, 2.76, 20.88], [-10.95, 0.97, 21.28], [-12.79, 1.88, 21.9], [-10.43, 4.25, 22.17], [-11.84, 2.05, 22.06], [-9.79, -0.04, 22.85], [-11.55, 3.32, 22.9], [-12.69, 0.4, 23.76], [-12.83, 4.06, 23.4], [-6.47, 2.92, 36.7], [-2.25, 4.24, 36.4], [-4.05, 1.97, 36.41], [-1.71, 1.99, 36.56], [-4.6, 4.27, 36.57], [-6.48, 0.83, 35.62], [-1.07, 0.78, 34.38], [-5.23, 3.05, 34.38], [-2.42, 3.0, 34.37], [-3.88, 0.71, 34.37], [-13.12, 3.16, 33.16], [-4.57, 4.21, 32.44], [-1.72, 1.95, 32.44], [-4.1, 1.91, 32.04], [-2.18, 4.22, 32.04], [-13.12, 0.81, 31.75], [-6.48, 0.82, 30.44], [-2.2, 1.93, 30.13], [-4.11, 4.2, 30.13], [-1.74, 4.21, 29.7], [-4.56, 1.92, 29.68], [-6.47, 3.11, 28.98], [-1.06, 3.02, 27.78], [-5.23, 0.71, 27.76], [-2.46, 0.76, 27.77], [-3.88, 3.01, 27.73], [-13.14, 0.81, 26.53], [-4.61, 1.89, 25.63], [-1.75, 4.18, 25.76], [-4.13, 4.16, 25.49], [-2.22, 1.88, 25.64], [-13.1, 3.01, 25.29], [-13.12, 0.63, 36.7], [-8.9, 1.96, 36.4], [-10.7, 4.25, 36.41], [-8.35, 4.27, 36.56], [-11.25, 1.99, 36.57], [-13.12, 3.12, 35.62], [-7.72, 3.06, 34.38], [-11.88, 0.77, 34.38], [-9.07, 0.72, 34.37], [-10.53, 2.99, 34.37], [-6.47, 0.88, 33.16], [-11.21, 1.93, 32.44], [-8.37, 4.23, 32.44], [-10.75, 4.2, 32.04], [-8.83, 1.94, 32.04], [-6.48, 3.1, 31.75], [-13.13, 3.1, 30.44], [-8.84, 4.2, 30.13], [-10.74, 1.93, 30.15], [-8.39, 1.92, 29.69], [-11.22, 4.21, 29.72], [-13.13, 0.85, 29.0], [-7.71, 0.71, 27.76], [-11.92, 3.02, 27.8], [-9.09, 3.02, 27.77], [-10.52, 0.77, 27.81], [-6.47, 3.05, 26.54], [-11.22, 4.25, 25.82], [-8.41, 1.99, 25.69], [-10.76, 1.95, 25.59], [-8.96, 4.24, 25.57], [-6.53, 0.57, 25.4]], "largest_force_eV_per_A": 0.079}, "run_times": ["structure search with the learned potential PET-MAD and D3 (214 atoms): 1,005 s on 16 vCPUs (AMD EPYC).", "r²SCAN+rVV10 potentials and edges of a bulk crystal in our DFT code (20 atoms): 7 s on 16 vCPUs (AMD EPYC).", "HSE06 band edges of a bulk crystal in our DFT code (20 atoms): 13 s on 16 vCPUs (Intel Xeon).", "r²SCAN+rVV10 relaxation of a slab in our DFT code, 5 runs (64 to 214 atoms): 95 to 1,027 s each on 16 vCPUs (Intel Xeon).", "r²SCAN+rVV10 single point of a slab in our DFT code, 2 runs (214 atoms): 236 to 257 s each on 60 vCPUs (Intel Xeon).", "r²SCAN+rVV10 single point of a slab in our DFT code, 3 runs (64 to 150 atoms): 94 to 173 s each on 16 vCPUs (Intel Xeon)."]}